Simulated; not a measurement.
{"series": "Adsorption of the compounds M(NMe2)4 on a free monolayer of WSe₂", "what_changes": "the central atom M", "about": "These values are gathered from the members' own records, and the series may have further members that aren't given here. A pair of members is compared in the methods that have both. The methods disagree on it if two put it in opposite orders, each by more than any stated margin, and it's otherwise too close to tell if one is within that margin. Signs are counted likewise. A percentage is null where the mean size is within the margin. Agreement between methods doesn't show that they're right.", "quantities": [{"quantity": "adsorption energy, in eV", "methods_and_checks": ["Plane-wave PAW DFT, with one adsorbate in a periodic slab's cell. A learned potential proposed the poses, r²SCAN+rVV10 relaxed the best, and the other functionals took its lowest structure, which they relaxed again on metals and left as it was elsewhere, so another form may be lower in them. Each value is for the lowest structure found in which the adsorbate stays whole, counted from the clean slab and the free adsorbate, and is negative for binding. A member that reacted in every start, or in effect in its lowest structure, is missing. Reactions weren't searched for and no barrier was calculated, so a member with no remark on a lower product may be only metastable too. Members can also differ in their cell, as each one's coverage shows, and unlike surfaces in their slab's thickness and in how fully they're ended."], "members": [{"member": "Ti(NMe2)4", "note": "0.7 per nm²; no bond to the surface; its class is unchecked against measurements", "r²SCAN+rVV10": -0.68, "rev-vdW-DF2": -0.62, "RPBE-D3": -0.82, "HSE06-D3": -1.07, "ωB97M-V": -0.82}, {"member": "Zr(NMe2)4", "note": "0.7 per nm²; no bond to the surface; its class is unchecked against measurements", "r²SCAN+rVV10": -0.77, "rev-vdW-DF2": -0.66, "RPBE-D3": -0.91, "HSE06-D3": -1.23, "ωB97M-V": -0.93}, {"member": "Sn(NMe2)4", "note": "0.7 per nm²; no bond to the surface; its class is unchecked against measurements", "r²SCAN+rVV10": -0.72, "rev-vdW-DF2": -0.65, "RPBE-D3": -0.86, "HSE06-D3": -1.13, "ωB97M-V": -0.91}, {"member": "Hf(NMe2)4", "note": "0.7 per nm²; no bond to the surface; its class is unchecked against measurements", "r²SCAN+rVV10": -0.72, "rev-vdW-DF2": -0.64, "RPBE-D3": -0.89, "HSE06-D3": -1.15, "ωB97M-V": -0.87}], "agreement": {"margin": 0.05, "all methods": {"on_each_member's_sign": {"agree": 4, "disagree": 0}, "on_each_pair's_order": {"agree": 0, "disagree": 0, "too_close_to_tell": 6}}, "rev-vdW-DF2 against r²SCAN+rVV10": {"on_each_member's_sign": {"agree": 4, "disagree": 0}, "on_each_pair's_order": {"agree": 0, "disagree": 0, "too_close_to_tell": 6}, "mean_difference": 0.08, "mean_absolute_difference_as_percent_of_the_mean_size": 11.1, "mean_absolute_difference_in_changes_between_members_as_percent_of_their_mean_size": null}, "RPBE-D3 against r²SCAN+rVV10": {"on_each_member's_sign": {"agree": 4, "disagree": 0}, "on_each_pair's_order": {"agree": 1, "disagree": 0, "too_close_to_tell": 5}, "mean_difference": -0.147, "mean_absolute_difference_as_percent_of_the_mean_size": 20.4, "mean_absolute_difference_in_changes_between_members_as_percent_of_their_mean_size": null}, "HSE06-D3 against r²SCAN+rVV10": {"on_each_member's_sign": {"agree": 4, "disagree": 0}, "on_each_pair's_order": {"agree": 1, "disagree": 0, "too_close_to_tell": 5}, "mean_difference": -0.422, "mean_absolute_difference_as_percent_of_the_mean_size": 58.5, "mean_absolute_difference_in_changes_between_members_as_percent_of_their_mean_size": null}, "ωB97M-V against r²SCAN+rVV10": {"on_each_member's_sign": {"agree": 4, "disagree": 0}, "on_each_pair's_order": {"agree": 1, "disagree": 0, "too_close_to_tell": 5}, "mean_difference": -0.16, "mean_absolute_difference_as_percent_of_the_mean_size": 22.1, "mean_absolute_difference_in_changes_between_members_as_percent_of_their_mean_size": null}}}]}